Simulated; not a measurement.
{"formula": "Y5Ga2Ge2", "space_group": "Cmce", "property": "magnetic ground state among collinear orders", "method": {"name": "r²SCAN", "program": "dft", "known_error": "On metals with no moment on V to Ni or in an f shell in our tests, it told rightly whether a magnet has a net moment or is an antiferromagnet in 4 of 7, gave moments to 7 of 18 that have no magnetic order, and made weak magnets' moments several times too large. Its competing phases and elements may have used any of our builds. Put on one zero, their energies agreed within 0.13 meV per atom in nine of ten, but about one magnetic run in fifty ended in another state."}, "values": {"magnetic_order": "none", "kind_of_order_is_decided_in_this_method": true, "net_moment_μB_per_formula_unit": 0.0}, "structure": {"cell": {"a": 14.99, "b": 7.735, "c": 7.681}, "sites": [["Y", "4a", 0, 0, 0], ["Y", "16g", 0.1417, 0.1746, 0.3304], ["Ga", "8f", 0, 0.119, 0.6189], ["Ge", "8d", 0.2025, 0, 0]], "relaxed_in": "r²SCAN", "starting_structure": "a guess, made by putting other elements into a known structure and scaling its cell"}, "ground_state": {"method": "r²SCAN", "program": "dft", "energy_above_hull_meV_per_atom": 44}, "notes_on_the_results": {"notes": ["No lower state came from starting with parallel spins."]}}